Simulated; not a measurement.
{"subject": "Segregation of Hf to the Σ5 (001) twist boundary of Rh (fcc)", "series": ["Guests at the Σ5 (001) twist boundary of Rh (fcc), in which the guest changes", "Hf at the grain boundaries of Rh (fcc), in which the boundary changes", "Hf at the Σ5 (001) twist boundary of fcc metals, in which the host changes"], "method": "Plane-wave PAW r²SCAN, at a cutoff of 450 eV, with no spin–orbit coupling, zero-point energy or entropy. The periodic cell has 150 sites and one guest for every 0.72 nm² of the boundary, 8.5 Å from its images. Its size is fixed, and its second boundary, whose atoms are held, is 13.6 Å away. The learned potential PET-MAD proposed forms at the boundary from 35 starts. r²SCAN relaxed 7 of those forms, mostly the likeliest to be lowest. The perfect crystal, in a cell of 108 sites, was searched likewise. The starts had the guest both on sites and in holes, and an atom that it replaces goes to the perfect crystal. The boundary has more symmetry than the whole cell, so some of the forms that were relaxed may be near copies. Only the lowest of any that match is listed. A guest beside a vacancy wasn't tried, and a large one may lie lower there. Relaxations ran to 0.015 eV/Å, looser than the program's default, on 5 k-points with a Gaussian smearing of 0.25 eV. Each energy is a single point on 27 k-points, at a smearing of 0.15 eV, with a search for lower electronic states, extrapolated to no smearing. In those the program solves a few k-points and interpolates to the rest, which isn't its default, and the search's trials take a coarser mesh. The other cells' meshes are about as dense. The other methods are such single points on r²SCAN's lowest structures, scaled to their own volume of Rh: PBEsol (360 eV, lengths × 0.9943) and RPBE (360 eV, lengths × 1.0142). Neighbours are an element's atoms up to 1.25 times as far as its nearest. A segregation energy is a form's energy less that of the guest's lowest form in the perfect crystal, so a negative one means that the boundary binds it. Whether the guest would dissolve or precipitate isn't tested.", "known_errors": "In our tests on 14 cases in metals, twice the area moved the lowest segregation energy by 0.04 eV on average (6% of the mean size, and at most 0.20 eV), and the change in the work of separation by 0.05 eV on average (5% of the mean size, and at most 0.39 eV). Harder searches on other potentials found a form over 0.05 eV lower, in the bulk or at the boundary, in none of 40 random cases, and on the faces in 1 of 40.", "lab_check": "This sort missed its lab check, of segregation energies in metals. Differences between guests' enthalpies in one metal were off by 0.43 eV, or 139% of their measured size. The median of three of our higher-energy boundaries stood for a polycrystal. Ours is the lowest site's energy at 0 K, while a measurement is made hot, and averages over many sites.", "clean_boundary": {"method": "r²SCAN", "crystal": "fcc", "sigma": 5, "disorientation_deg": 36.87, "energy_J_m2": 1.203, "excess_volume_A": 0.25, "work_of_separation_J_m2": 4.09, "roomiest_hole_radius_A": 2.0, "roomiest_hole_radius_in_the_bulk_A": 1.9, "repeat_in_coincidence_cells": 1, "found_by": "A search of 1,241 trials on interatomic potentials, ranked by the learned PET-MAD, varied the grains' slide, the boundary's number of atoms and its repeat, at the crystal's composition. r²SCAN relaxed the lowest candidates, and this is the lowest of those that ended soundly, or the simplest that ties with it. Another form lies within 3% of its energy."}, "in_the_perfect_crystal": [{"form": "in place of Rh", "r²SCAN": {"site_without_the_guest": {"neighbours": "12 Rh at a mean 2.69 Å", "Voronoi_volume_A3": 13.7}, "guest_to_neighbours_A": {"Rh": [2.71, 2.71, 2.72, 2.72, 2.72, 2.72, 2.72, 2.72, 2.72, 2.72, 2.72, 2.72]}, "guest_Voronoi_volume_A3": 14.2, "largest_move_of_the_host_A": 0.04, "guest_Bader_charge_e": 1.77}}], "at_the_boundary": [{"form": "in place of Rh, 0.9 Å from the plane (the roomiest site)", "r²SCAN": {"site_without_the_guest": {"neighbours": "12 Rh at a mean 2.77 Å", "Voronoi_volume_A3": 15.3}, "guest_to_neighbours_A": {"Rh": [2.76, 2.76, 2.76, 2.76, 2.8, 2.81, 2.81, 2.81, 2.81, 2.81, 2.81, 2.81]}, "guest_Voronoi_volume_A3": 15.8, "largest_move_of_the_host_A": 0.06, "guest_Bader_charge_e": 1.81, "segregation_energy_eV": -0.43}}, {"form": "in place of Rh, 1.1 Å from the plane", "r²SCAN": {"site_without_the_guest": {"neighbours": "10 Rh at a mean 2.66 Å", "Voronoi_volume_A3": 14.5}, "guest_to_neighbours_A": {"Rh": [2.49, 2.7, 2.7, 2.73, 2.74, 2.74, 2.75, 2.75, 2.76, 2.77]}, "guest_Voronoi_volume_A3": 15.4, "largest_move_of_the_host_A": 0.13, "guest_Bader_charge_e": 1.76, "segregation_energy_eV": -0.12}}, {"form": "in place of Rh, 3.0 Å from the plane (the tightest site)", "r²SCAN": {"site_without_the_guest": {"neighbours": "12 Rh at a mean 2.67 Å", "Voronoi_volume_A3": 13.5}, "guest_to_neighbours_A": {"Rh": [2.68, 2.68, 2.68, 2.68, 2.72, 2.72, 2.72, 2.72, 2.72, 2.72, 2.73, 2.73]}, "guest_Voronoi_volume_A3": 14.1, "largest_move_of_the_host_A": 0.08, "guest_Bader_charge_e": 1.76, "segregation_energy_eV": 0.11}}], "lowest_form": {"segregation_energy_eV": {"r²SCAN": -0.43, "PBEsol": -0.53, "RPBE": -0.44}, "agreement": "The methods agree on the sign. In r²SCAN, PBEsol and RPBE the boundary binds the guest. They span 0.10 eV, or 19% of the largest."}, "cohesion": {"method": "The cell is parted at the weakest cut that was found for the clean boundary (others may be as weak) by 13 Å of vacuum, with a dipole correction, and relaxed. The change in the work of separation is the guest's energy on the faces less that in its lowest form at the boundary (Rice and Wang's measure), so a positive one strengthens it and a negative one embrittles it. This is ideal brittle parting, with no plasticity, and it matters only as far as the guest gathers there. r²SCAN relaxed 2 of the potential's forms on the faces.", "lab_check": "This sort passed its lab check, of the sign of a guest's effect on cohesion in metals. Most of those measurements are loose, and the size of the change is unchecked.", "with_the_guest_in_its_lowest_form_on_or_just_under_either_face": {"form": "in place of Rh, 1.7 Å beneath the outermost plane of a face", "r²SCAN": {"site_without_the_guest": {"neighbours": "12 Rh at a mean 2.67 Å", "Voronoi_volume_A3": 13.4}, "guest_to_neighbours_A": {"Rh": [2.64, 2.64, 2.65, 2.65, 2.71, 2.71, 2.71, 2.71, 2.78, 2.78, 2.78, 2.78]}, "guest_Voronoi_volume_A3": 14.1, "largest_move_of_the_host_A": 0.11, "guest_Bader_charge_e": 1.8, "change_in_work_function_eV": -0.09, "segregation_energy_eV": -0.37}, "change_in_work_of_separation_eV_per_guest": {"r²SCAN": 0.06, "PBEsol": 0.2, "RPBE": 0.11}, "at_this_coverage": {"r²SCAN": {"J_m2": 0.01, "percent_of_the_clean_work": 0.3}}, "agreement": "The methods agree on the sign. In r²SCAN, PBEsol and RPBE it raises the work of separation of the boundary. They span 0.14 eV, or 70% of the largest."}, "with_the_guest_left_where_that_cut_finds_it": {"form": "in place of Rh, 0.2 Å beyond the outermost plane of a face", "r²SCAN": {"site_without_the_guest": {"neighbours": "8 Rh at a mean 2.66 Å"}, "guest_to_neighbours_A": {"Rh": [2.72, 2.72, 2.72, 2.72, 2.76, 2.76, 2.76, 2.76]}, "largest_move_of_the_host_A": 0.05, "guest_Bader_charge_e": 1.66, "change_in_work_function_eV": -0.25, "segregation_energy_eV": -0.09}, "change_in_work_of_separation_eV_per_guest": {"r²SCAN": 0.34, "PBEsol": 0.26, "RPBE": 0.45}, "at_this_coverage": {"r²SCAN": {"J_m2": 0.08, "percent_of_the_clean_work": 1.8}}, "agreement": "The methods agree on the sign. In r²SCAN, PBEsol and RPBE it raises the work of this parting, which isn't the easiest. They span 0.19 eV, or 42% of the largest."}}, "structure": {"about": "The lowest form at the boundary, relaxed in r²SCAN, in Å, from the guest outwards. The boundary is normal to z.", "cell": [[6.009, 6.009, 0.0], [-6.009, 6.009, 0.0], [-1.795, 2.99, 29.013]], "atoms": "Hf 0.00 0.00 0.00; Rh 1.24 2.45 0.24; Rh -2.46 1.23 0.24; Rh -1.23 -2.46 0.24; Rh 2.46 -1.24 0.24; Rh 1.79 -0.58 -2.08; Rh -0.59 -1.78 -2.08; Rh -0.60 1.79 2.08; Rh 0.60 -1.79 2.08; Rh 0.58 1.80 -2.08; Rh -1.79 -0.60 2.08; Rh 1.79 0.60 2.08; Rh -1.79 0.60 -2.08; Rh -1.17 3.55 0.24; Rh 3.55 1.17 0.24; Rh -3.55 -1.18 0.24; Rh 1.17 -3.55 0.24; Rh -0.01 0.01 -3.92; Rh 0.00 0.00 3.99; Rh 3.00 -3.00 -1.81; Rh -3.01 -3.00 -1.81; Rh 1.21 -2.40 -3.88; Rh 0.58 -4.22 -2.06; Rh 2.41 1.22 -3.88; Rh -2.41 -1.21 -3.88; Rh 4.22 0.59 -2.06; Rh -1.22 2.42 -3.88; Rh -4.23 -0.57 -2.06; Rh 0.61 4.22 2.07; Rh -4.22 0.61 2.07; Rh -0.59 4.23 -2.06; Rh -3.00 3.00 2.11; Rh 4.22 -0.61 2.07; Rh 3.01 3.00 2.11; Rh -0.61 -4.22 2.07; Rh -2.40 1.19 3.98; Rh 1.19 2.40 3.99; Rh -1.19 -2.40 3.99; Rh 2.40 -1.19 3.99; Rh -1.22 -3.62 -3.90; Rh 3.62 -1.21 -3.90; Rh -3.63 1.23 -3.90; Rh 1.21 3.63 -3.90; Rh -1.20 3.63 4.00; Rh 3.63 1.20 4.00; Rh 1.20 -3.63 4.00; Rh -3.63 -1.21 4.00; Rh 0.00 6.01 0.00; Rh 1.81 -0.60 -5.79; Rh 0.60 1.82 -5.79; Rh -1.81 0.61 -5.79; Rh -0.61 -1.81 -5.80; Rh -0.61 1.80 5.88; Rh 1.80 0.61 5.88; Rh -1.80 -0.61 5.88; Rh 0.61 -1.80 5.88; Rh -0.01 -6.00 -3.92; Rh 0.60 -4.19 -5.80; Rh 4.20 0.61 -5.80; Rh 3.00 -3.00 -5.80; Rh -4.20 -0.60 -5.80; Rh -3.01 -3.00 -5.80; Rh -0.61 4.21 -5.80; Rh 0.00 6.01 3.99; Rh -3.00 3.00 5.88; Rh 3.01 3.00 5.89; Rh -4.21 0.60 5.89; Rh 4.21 -0.61 5.89; Rh -0.60 -4.21 5.89; Rh 0.61 4.20 5.89; Rh 0.00 0.01 -7.70; Rh -0.01 0.00 7.78; Rh 2.39 1.21 -7.69; Rh -2.40 -1.19 -7.69; Rh 1.20 -2.40 -7.69; Rh -1.21 2.40 -7.69; Rh -2.40 1.20 7.78; Rh 2.40 -1.20 7.78; Rh 1.21 2.40 7.78; Rh -1.20 -2.41 7.78; Rh 3.61 -1.19 -7.69; Rh 1.20 3.61 -7.69; Rh -1.21 -3.60 -7.70; Rh -1.20 3.60 7.78; Rh 3.61 1.20 7.78; Rh -3.60 -1.20 7.78; Rh 2.39 -4.80 -7.69; Rh -4.80 2.40 7.78; Rh 0.00 -6.00 -7.70; Rh -0.60 -1.80 -9.59; Rh 1.80 -0.60 -9.59; Rh -1.80 0.60 -9.59; Rh 0.59 1.81 -9.59; Rh -0.01 6.01 7.78; Rh -1.80 -0.61 9.68; Rh 0.60 -1.80 9.68; Rh 1.80 0.60 9.68; Rh -0.59 1.80 9.68; Rh 3.00 -2.99 -9.59; Rh -3.01 -2.99 -9.59; Rh 0.59 -4.20 -9.59; Rh -4.21 -0.60 -9.59; Rh 4.21 0.61 -9.59; Rh 0.60 4.20 9.68; Rh -0.59 -4.21 9.68; Rh 3.00 3.01 9.68; Rh -4.21 0.60 9.68; Rh -3.01 3.01 9.68; Rh 5.40 -1.80 -9.59; Rh -1.80 5.40 9.68; Rh -0.01 -0.01 -11.50; Rh 0.00 -0.02 11.59; Rh 2.40 1.21 -11.46; Rh 1.19 -2.40 -11.50; Rh -2.40 -1.20 -11.50; Rh -1.20 2.42 -11.50; Rh -2.40 1.20 11.55; Rh -1.19 -2.40 11.59; Rh 2.39 -1.21 11.59; Rh 1.20 2.42 11.59; Rh -1.20 -3.59 -11.50; Rh 1.19 3.61 -11.50; Rh 3.61 -1.20 -11.50; Rh 3.61 1.20 11.55; Rh -1.19 3.61 11.59; Rh -3.62 -1.21 11.59; Rh 2.40 -4.80 -11.46; Rh -4.81 2.42 11.59; Rh -0.01 -6.02 -11.50; Rh 0.00 5.99 11.59; Rh 0.61 1.79 -13.32; Rh 1.82 -0.58 -13.32; Rh -1.82 0.63 -13.32; Rh -0.62 1.78 13.40; Rh 1.82 0.62 13.40; Rh -1.82 -0.59 13.40; Rh -0.60 -1.80 -13.56; Rh 0.60 -1.81 13.65; Rh -4.19 -0.58 -13.32; Rh 4.19 0.63 -13.32; Rh 2.98 -3.02 -13.32; Rh 0.61 -4.22 -13.32; Rh -3.03 -3.02 -13.32; Rh -2.98 2.99 13.40; Rh -4.19 0.62 13.40; Rh 3.03 2.99 13.40; Rh -0.62 -4.23 13.40; Rh 0.60 4.20 13.65; Rh -1.82 5.42 13.40; Rh 5.40 -1.80 -13.56"}, "run_times": ["relaxations with the learned potential PET-MAD, which propose the guest's sites, 3 runs (108 to 150 atoms): 126 to 417 s each on 16 vCPUs (AMD EPYC).", "r²SCAN relaxation, 5 runs (108 to 150 atoms): 100 to 607 s each on 8 vCPUs (AMD EPYC, Intel Xeon).", "r²SCAN single point, with a search for lower electronic states, in the DFT code, 2 runs (108 to 150 atoms): 33 to 117 s each on one H200.", "r²SCAN single point, with a search for lower electronic states, in the DFT code, 9 runs (108 to 150 atoms): 332 to 2,001 s each on 16 vCPUs (AMD EPYC, Intel Xeon).", "PBEsol stresses of the perfect crystal, for its lattice, in the DFT code (1 atoms): 6 s on 16 vCPUs (AMD EPYC).", "PBEsol single point, with a search for lower electronic states, in the DFT code, 2 runs (108 atoms): 144 to 514 s each on 8 vCPUs (AMD EPYC, Intel Xeon).", "RPBE stresses of the perfect crystal, for its lattice, in the DFT code (1 atoms): 5 s on 16 vCPUs (AMD EPYC).", "RPBE single point, with a search for lower electronic states, in the DFT code, 2 runs (108 atoms): 247 to 260 s each on 8 vCPUs (AMD EPYC).", "r²SCAN relaxation, 9 runs (150 atoms): 162 to 530 s each on 16 vCPUs (AMD EPYC, AMD EPYC 9755, Intel Xeon, Intel Xeon 6975P-C).", "PBEsol single point, with a search for lower electronic states, in the DFT code, 3 runs (150 atoms): 30 to 41 s each on one H100.", "PBEsol single point, with a search for lower electronic states, in the DFT code, 2 runs (150 atoms): 31 to 41 s each on one H200.", "RPBE single point, with a search for lower electronic states, in the DFT code, 3 runs (150 atoms): 35 to 38 s each on one H100.", "RPBE single point, with a search for lower electronic states, in the DFT code, 2 runs (150 atoms): 27 to 40 s each on one H200.", "r²SCAN relaxation (150 atoms): 25 s on one H200.", "r²SCAN relaxation (150 atoms): 16 s on one H100.", "r²SCAN single point, with a search for lower electronic states, in the DFT code, 2 runs (150 atoms): 115 to 122 s each on one H100."]}